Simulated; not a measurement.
{"material": "P6₃/mmc Ti₂AlN(0001) on P-3m1 HfSe₂(0001)", "family": "metals on semiconductors and insulators", "design": {"substrate": "HfSe2", "film": "Ti2AlN", "fit": 1}, "method": "One abrupt interface between two stoichiometric slabs in vacuum, at 0 K, with the film strained to the substrate. Indices are on the axes of each space group's standard setting. Each crystal was relaxed beforehand in r²SCAN+rVV10 in VASP. The learned potential PET-MAD ranked its faces and endings, and with D3 chose the arrangement, and but for magnetic metals and some other magnets set the film's thinning and inner displacements and each slab's far face, which DFT holds as they are. r²SCAN+rVV10 in our DFT code (PAW, 480 eV, dipole correction) relaxed up to 6 Å on each side of the interface, and the same atoms of each slab alone, for up to three pairs of endings. The values are those of the pair with the highest work of separation less the cost of its two cuts, which is the potential's less what the bare slabs gain in DFT. Band edges are those of the unstrained bulk crystals in HSE06, plus any spin–orbit shift from r²SCAN in VASP, lined up by the atoms' potentials in each slab's middle, and followed to the interface along any field there.", "check_against_measurements": {"summary": "The barriers were compared with published measurements on 249 pairs, whatever face was measured and with a pair's two barriers related by its measured gap, and were 0.45 eV off for electrons and 0.53 for holes (root mean square), with the largest misses on wide gaps. Their differences between two substrates under one metal beat predicting none, though for electrons only narrowly without the gaps of over 5 eV, but those between two metals on one substrate didn't: they were 0.44 eV off against 0.38, though 70% of those measured at 0.2 eV or more had the right sign. The works were compared with those of 62 pairs, mostly from liquid drops on ceramics or glass and then raised by 28% (the median by which the solid metals' calculated surface energies exceed their liquids' measured surface tensions), and were 0.76 J/m² too high on average, most of all on nitrides, SiC and diamond, and their differences were worse than predicting none (1.04 against 0.54 J/m²). The dipole is unchecked. Where two metals' barriers were calculated to differ by 0.65 eV or more, the measured difference was typically a third of that, so a ranking of metals is the calculation's, and may not hold in real contacts. The 25 electron barriers that were calculated at 0.6 eV or less, with 1.5 eV or more for holes, were 0.5 eV too low on average. About a fifth of the library was added after this comparison: most of its magnets, ordered alloys and semimetals, every crystal of over 24 atoms, and those with Pr, Nd or a noble gas. Eleven electron barriers with those metals, seven of them Cr's, were then 0.77 eV off, or 0.43 without Cr on BN, which was 2.2 eV too low. Three more were stopped unfinished.", "properties": {"electron barrier": {"bar": "missed, with an error in a change of substrate of 0.63 eV, against a bar of 0.40 and 1.31 for predicting no change", "least_change_taken_as_resolved": "0.65 eV"}, "hole barrier": {"bar": "missed, with an error in a change of substrate of 0.80 eV, against a bar of 0.40 and 1.71 for predicting no change", "least_change_taken_as_resolved": "0.8 eV"}}, "failed": {"a barrier's change between two metals on one substrate": "an error of 0.44 eV, against a bar of 0.40 and 0.38 for predicting no change", "work of separation": "an error in a change of 1.04 J/m², against a bar of 0.45 and 0.54 for predicting no change"}}, "known_limit": "Against measurements of liquid metals on crystals with a gap, this method's works of separation did worse than predicting no change. They are those of ideal, clean faces, and can be many times the measured ones, above all on diamond, SiC and nitrides.", "warnings": ["Nothing tests how far the two crystals would react in time, or whether this interface could be grown. Other faces, endings or oxygen contents can give very different values."], "caution": "Some of these results are doubtful; see the notes after them.", "substrate": {"formula": "HfSe2", "space_group": "P-3m1", "lattice_lengths_A": [3.755, 3.755, 6.19], "face": "(0001)", "cells_in_the_ending": 1, "outer_planes_before_relaxing": "Se, Hf at 1.6 Å", "on_the_relaxed_bare_face": "each element's outermost atom lies at a depth of 0.0 Å for Se and 1.5 Å for Hf", "hse06_gap_eV": 1.0, "r2scan_rvv10_gap_without_spin_orbit_coupling_eV": 0.78, "spin_orbit_coupling_included": true, "bare_ionisation_energy_eV": 5.86, "bare_electron_affinity_eV": 4.87}, "film": {"formula": "Ti2AlN", "space_group": "P6_3/mmc", "lattice_lengths_A": [2.975, 2.975, 13.605], "face": "(0001)", "cells_in_the_ending": 1, "outer_planes_before_relaxing": "Ti, N at 1.2 Å, Ti at 2.3 Å", "on_the_relaxed_bare_face": "each element's outermost atom lies at a depth of 0.0 Å for Ti, 1.2 Å for N and 4.7 Å for Al", "note": "The lattice lengths are the unstrained crystal's, and the bare levels the strained film's.", "bare_work_function_eV": 4.98}, "fit": "7 cells of Ti₂AlN(0001) on 4 of HfSe₂(0001), with [1-540] along [11-20], in 48.8 Å² and 104 atoms; the film is strained by −4.6% and −4.6% in the plane and +2.7% along its normal", "values": {"electron_barrier_eV": 0.17, "hole_barrier_eV": 0.83, "work_of_separation_J_per_m2": 1.93, "shortest_distance_across_A": 2.48, "interface_dipole_eV": -0.06}, "standard_errors": {"electron_barrier_eV": 0.2, "hole_barrier_eV": 0.2, "interface_dipole_eV": 0.2}, "definitions": {"electron_barrier_eV": "The substrate's conduction edge less the Fermi level.", "hole_barrier_eV": "The Fermi level less the substrate's valence edge.", "work_of_separation_J_per_m2": "The energy to part the interface into two relaxed slabs, with the film still strained.", "shortest_distance_across_A": "The shortest distance between an atom of the substrate and one of the film.", "interface_dipole_eV": "How far joining raises the film's levels against the substrate's, from where a common vacuum level puts them.", "standard_errors": "Rough allowances for tied endings, a field in a slab, charge in r²SCAN's bands or a semimetal's gap on the k-mesh. They aren't statistical, and leave out the method's own error."}, "search": ["the learned potential PET-MAD, with D3's dispersion, relaxed 32 placings of 2 pairs of endings, and has a work of separation of 2.44 J/m² for this one", "HfSe₂ ends, before relaxing and in one cell of its face, in Se, Hf at 1.6 Å", "Ti₂AlN ends, before relaxing and in one cell of its face, in Ti, N at 1.2 Å, Ti at 2.3 Å"], "other_endings": [], "bonding": "shortest distance across 2.48 Å (Ti–Se, the film's atom first); contacts within 1.17 times their covalent radii and 0.7 Å of both atoms' shortest: Ti–Se 24.6 per nm² at 2.48–2.95 Å", "structure": {"cell_A": [[7.51, 0.0, 0.0], [-3.755, 6.503, 0.0], [0.0, 0.0, 50.4]], "symbols": "Se Hf Se Se Hf Se Se Hf Se Se Hf Se Se Hf Se Se Hf Se Se Hf Se Se Hf Se Se Hf Se Se Hf Se Se Hf Se Se Hf Se Se Hf Se Se Hf Se Se Hf Se Se Hf Se Al Ti N Ti Al Ti N Ti Al Ti N Ti Al Ti N Ti Al Ti N Ti Al Ti N Ti Al Ti N Ti Al Ti N Ti Al Ti N Ti Al Ti N Ti Al Ti N Ti Al Ti N Ti Al Ti N Ti Al Ti N Ti", "substrate_atoms": 48, "positions_from_the_learned_potential_A": [[1.87, 1.08, 7.49], [3.75, 6.5, 9.04], [-0.0, 2.17, 10.59], [1.88, 1.08, 13.7], [0.0, 0.0, 15.26], [-0.0, 2.17, 16.81], [1.88, 1.08, 19.89], [0.0, 0.0, 21.45], [-0.0, 2.17, 23.0], [1.98, 1.08, 26.08], [0.01, 0.01, 27.42], [-0.13, 2.03, 29.2], [-0.0, 4.33, 7.49], [5.63, 3.25, 9.04], [-1.88, 5.42, 10.59], [-0.0, 4.34, 13.7], [-1.88, 3.25, 15.26], [-1.88, 5.42, 16.81], [-0.0, 4.34, 19.89], [-1.88, 3.25, 21.45], [-1.88, 5.42, 23.0], [0.01, 4.34, 26.15], [-1.9, 3.32, 27.68], [-1.91, 5.63, 29.2], [5.63, 1.08, 7.49], [-0.0, 6.5, 9.04], [3.75, 2.17, 10.59], [5.63, 1.08, 13.7], [3.75, 0.0, 15.26], [3.75, 2.17, 16.81], [5.63, 1.08, 19.89], [3.75, 0.0, 21.45], [3.75, 2.17, 23.0], [5.61, 1.18, 26.08], [3.85, 0.0, 27.67], [3.76, 2.18, 29.28], [3.75, 4.33, 7.49], [1.87, 3.25, 9.04], [1.88, 5.42, 10.59], [3.75, 4.34, 13.7], [1.88, 3.25, 15.26], [1.88, 5.42, 16.81], [3.75, 4.34, 19.89], [1.88, 3.25, 21.45], [1.88, 5.42, 23.0], [3.72, 4.27, 26.07], [1.85, 3.2, 27.66], [2.09, 5.37, 29.2], [1.1, 1.24, 42.91], [0.56, 2.79, 40.65], [2.17, 2.48, 39.44], [1.09, 1.25, 38.24], [0.56, 2.8, 35.98], [1.09, 1.23, 33.71], [2.18, 2.48, 32.53], [0.57, 2.81, 31.41], [-1.05, 3.1, 42.91], [-1.59, 4.65, 40.65], [0.02, 4.34, 39.44], [-1.05, 3.1, 38.24], [-1.59, 4.66, 35.98], [-1.06, 3.09, 33.75], [0.02, 4.34, 32.6], [-1.58, 4.63, 31.41], [5.92, 0.31, 42.91], [5.39, 1.86, 40.65], [-0.52, 1.55, 39.44], [5.92, 0.32, 38.24], [5.38, 1.87, 35.98], [5.93, 0.32, 33.71], [-0.5, 1.54, 32.51], [5.41, 1.9, 31.27], [4.31, 4.96, 42.91], [0.02, 0.0, 40.65], [-2.13, 6.2, 39.44], [4.31, 4.96, 38.24], [0.02, 0.01, 35.98], [4.3, 4.96, 33.71], [-2.14, 6.19, 32.51], [0.02, 0.0, 31.12], [3.78, 2.17, 42.91], [3.24, 3.72, 40.65], [4.85, 3.41, 39.44], [3.77, 2.17, 38.24], [3.24, 3.73, 35.98], [3.77, 2.17, 33.73], [4.83, 3.4, 32.53], [3.2, 3.72, 31.27], [-0.51, 5.88, 42.91], [2.7, 0.93, 40.65], [4.31, 0.63, 39.44], [-0.52, 5.89, 38.24], [2.7, 0.94, 35.98], [-0.53, 5.9, 33.75], [4.31, 0.64, 32.53], [2.72, 0.89, 31.27], [1.63, 4.03, 42.91], [1.09, 5.58, 40.65], [2.7, 5.27, 39.44], [1.63, 4.03, 38.24], [1.09, 5.58, 35.98], [1.65, 4.04, 33.75], [2.71, 5.29, 32.51], [1.07, 5.59, 31.41]], "relaxed_positions_A": [[1.87, 1.08, 7.49], [3.75, 6.5, 9.04], [-0.0, 2.17, 10.59], [1.88, 1.08, 13.7], [0.0, 0.0, 15.26], [0.0, 2.17, 16.81], [1.88, 1.08, 19.89], [0.0, 0.0, 21.45], [0.0, 2.17, 23.0], [1.99, 1.12, 26.05], [0.02, 0.01, 27.33], [-0.1, 1.97, 29.15], [-0.0, 4.33, 7.49], [5.63, 3.25, 9.04], [-1.88, 5.42, 10.59], [0.0, 4.34, 13.7], [-1.88, 3.25, 15.26], [-1.88, 5.42, 16.81], [0.0, 4.34, 19.89], [-1.88, 3.25, 21.45], [-1.88, 5.42, 23.0], [0.01, 4.34, 26.17], [-1.9, 3.31, 27.72], [-1.97, 5.64, 29.16], [5.63, 1.08, 7.49], [-0.0, 6.5, 9.04], [3.75, 2.17, 10.59], [5.63, 1.08, 13.7], [3.75, 0.0, 15.26], [3.75, 2.17, 16.81], [5.63, 1.08, 19.89], [3.75, 0.0, 21.45], [3.75, 2.17, 23.0], [5.57, 1.16, 26.06], [3.83, 0.01, 27.7], [3.76, 2.17, 29.28], [3.75, 4.33, 7.49], [1.87, 3.25, 9.04], [1.88, 5.42, 10.59], [3.75, 4.34, 13.7], [1.88, 3.25, 15.26], [1.88, 5.42, 16.81], [3.75, 4.34, 19.89], [1.88, 3.25, 21.45], [1.88, 5.42, 23.0], [3.76, 4.24, 26.05], [1.86, 3.21, 27.69], [2.13, 5.42, 29.15], [1.09, 1.23, 42.95], [0.55, 2.79, 40.69], [2.16, 2.48, 39.48], [1.09, 1.24, 38.27], [0.55, 2.79, 36.02], [1.09, 1.23, 33.73], [2.17, 2.48, 32.54], [0.56, 2.79, 31.39], [-1.06, 3.09, 42.95], [-1.59, 4.64, 40.69], [0.01, 4.34, 39.48], [-1.06, 3.1, 38.27], [-1.6, 4.65, 36.02], [-1.06, 3.09, 33.75], [0.02, 4.34, 32.57], [-1.6, 4.64, 31.39], [5.92, 0.3, 42.95], [5.38, 1.86, 40.69], [-0.52, 1.55, 39.48], [5.91, 0.31, 38.27], [5.38, 1.86, 36.02], [5.92, 0.32, 33.73], [-0.51, 1.55, 32.52], [5.39, 1.89, 31.31], [4.31, 4.95, 42.95], [0.02, -0.0, 40.69], [-2.13, 6.2, 39.48], [4.31, 4.96, 38.27], [0.01, 0.01, 36.02], [4.3, 4.96, 33.73], [-2.14, 6.19, 32.52], [0.02, 0.0, 31.18], [3.77, 2.16, 42.95], [3.23, 3.72, 40.69], [4.84, 3.41, 39.48], [3.77, 2.17, 38.27], [3.23, 3.72, 36.02], [3.77, 2.17, 33.74], [4.83, 3.4, 32.54], [3.21, 3.72, 31.31], [-0.52, 5.88, 42.95], [2.7, 0.93, 40.69], [4.31, 0.62, 39.48], [-0.52, 5.89, 38.27], [2.7, 0.93, 36.02], [-0.53, 5.9, 33.75], [4.3, 0.64, 32.54], [2.71, 0.91, 31.31], [1.63, 4.02, 42.95], [1.09, 5.57, 40.69], [2.7, 5.27, 39.48], [1.62, 4.03, 38.27], [1.09, 5.58, 36.02], [1.63, 4.03, 33.76], [2.7, 5.28, 32.52], [1.08, 5.59, 31.39]], "largest_force_eV_per_A": 0.036}, "notes_on_the_results": {"warnings": ["The Fermi level has reached r²SCAN's own conduction band, whose carriers hold it back, so the barriers are less sure. The edges are read just behind the relaxed atoms."]}, "run_times": ["structure search with the learned potential PET-MAD and D3 (104 atoms): 129 s on 16 vCPUs (AMD EPYC).", "r²SCAN+rVV10 potentials and edges of a bulk crystal in our DFT code (3 atoms): 3 s on 16 vCPUs (AMD EPYC).", "HSE06 band edges of a bulk crystal in our DFT code (3 atoms): 6 s on 16 vCPUs (AMD EPYC).", "r²SCAN+rVV10 relaxation of a slab in our DFT code, 3 runs (48 to 104 atoms): 53 to 623 s each on 16 vCPUs (AMD EPYC).", "r²SCAN+rVV10 single point of a slab in our DFT code, 3 runs (48 to 104 atoms): 106 to 520 s each on 16 vCPUs (AMD EPYC, Intel Xeon)."]}